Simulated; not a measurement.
{"material": "F-43m LiAlGe(100) on P4/nmm BiOBr(001)", "family": "junctions of semiconductors and insulators", "design": {"substrate": "BiOBr", "film": "LiAlGe", "fit": 1}, "method": "One abrupt interface between two stoichiometric slabs in vacuum, at 0 K, with the film strained to the substrate. Indices are on the axes of each space group's standard setting. Each crystal was relaxed beforehand in r²SCAN+rVV10 in VASP. The learned potential PET-MAD ranked its faces and endings, and with D3 chose the arrangement, and but for magnetic metals and some other magnets set the film's thinning and inner displacements and each slab's far face, which DFT holds as they are. r²SCAN+rVV10 in our DFT code (PAW, 480 eV, dipole correction) relaxed up to 6 Å on each side of the interface, and the same atoms of each slab alone, for up to three pairs of endings. The values are those of the pair with the highest work of separation less the cost of its two cuts, which is the potential's less what the bare slabs gain in DFT. Band edges are those of the unstrained bulk crystals in HSE06, plus any spin–orbit shift, lined up by the atoms' potentials in each slab's middle, and followed to the interface along any field there. The spin–orbit shifts of BiOBr and LiAlGe are HSE06's own, on that build. They're how far the whole zone's edges move, against the mean potential, when the coupling is turned on.", "check_against_measurements": {"summary": "The valence offsets were compared with published measurements on 103 pairs, whatever face was measured, and the conduction offsets on 40, many of them derived from measured gaps. They were 0.91 and 0.93 eV off (root mean square). Half of the valence offsets were within 0.38 eV, but 19 missed by over 1 eV, and the worst by 3.9 eV. Sorted afterwards, those with a face that is said to be made neutral by a partly filled plane, or with a warning of a field, did no better than predicting no change, and those with a gap of over 6 eV were about 1.2 eV off. The work and the dipole are unchecked. About a fifth of the library was added after this comparison: most of its magnets, ordered alloys and semimetals, every crystal of over 24 atoms, and those with Pr, Nd or a noble gas.", "properties": {"valence offset": {"bar": "missed, with a mean error in a change of 0.92 eV, against a bar of 0.35 and 1.76 for predicting no change", "least_change_taken_as_resolved": "0.95 eV"}, "conduction offset": {"bar": "missed, with a mean error in a change of 0.70 eV, against a bar of 0.35 and 1.42 for predicting no change", "least_change_taken_as_resolved": "0.95 eV"}}}, "known_limit": "Our DFT code often warns that a k-mesh, which is shifted off Γ, lacks the crystal's symmetry. For 107 bulk crystals with that warning, the HSE06 gaps were within 0.1 eV of VASP's. Its effect on the slabs is untested.", "warnings": ["Nothing tests how far the two crystals would react in time, or whether this interface could be grown. Other faces, endings or oxygen contents can give very different values."], "caution": "Some of these results are doubtful; see the notes after them.", "substrate": {"formula": "BiOBr", "space_group": "P4/nmm", "lattice_lengths_A": [3.926, 3.926, 8.146], "face": "(001)", "cells_in_the_ending": 1, "outer_planes_before_relaxing": "Br, Bi at 1.5 Å, O₂ at 2.8 Å", "on_the_relaxed_bare_face": "each element's outermost atom lies at a depth of 0.0 Å for Br, 1.6 Å for Bi and 2.8 Å for O", "hse06_gap_eV": 2.68, "r2scan_rvv10_gap_without_spin_orbit_coupling_eV": 2.52, "spin_orbit_coupling_included": true, "bare_ionisation_energy_eV": 7.82, "bare_electron_affinity_eV": 5.14}, "film": {"formula": "LiAlGe", "space_group": "F-43m", "lattice_lengths_A": [5.951, 5.951, 5.951], "face": "(100)", "cells_in_the_ending": 4, "outer_planes_before_relaxing": "Li₂Al₂, Ge₄ at 1.5 Å, Li₄Al₄ at 3.0 Å", "on_the_relaxed_bare_face": "each element's outermost atom lies at a depth of 0.0 Å for Al, 0.2 Å for Li and 0.8 Å for Ge", "note": "The lattice lengths are the unstrained crystal's, and the bare levels the strained film's.", "hse06_gap_eV": 0.32, "r2scan_rvv10_gap_without_spin_orbit_coupling_eV": 0.25, "spin_orbit_coupling_included": true, "bare_ionisation_energy_eV": null, "bare_electron_affinity_eV": null}, "fit": "4 cells of LiAlGe(100) on 5 of BiOBr(001), with [011] along [120], in 77.1 Å² and 186 atoms; the film is strained by +4.3% and +4.3% in the plane and −1.8% along its normal", "values": {"valence_offset_eV": null, "conduction_offset_eV": null, "work_of_separation_J_per_m2": 0.27, "shortest_distance_across_A": 2.7, "interface_dipole_eV": null, "alignment": null}, "standard_errors": {"valence_offset_eV": null, "conduction_offset_eV": null, "interface_dipole_eV": null}, "definitions": {"valence_offset_eV": "The film's valence edge less the substrate's.", "conduction_offset_eV": "The film's conduction edge less the substrate's.", "work_of_separation_J_per_m2": "The energy to part the interface into two relaxed slabs, with the film still strained.", "shortest_distance_across_A": "The shortest distance between an atom of the substrate and one of the film.", "interface_dipole_eV": "How far joining raises the film's levels against the substrate's, from where a common vacuum level puts them.", "standard_errors": "Rough allowances for tied endings, a field in a slab, charge in r²SCAN's bands or a semimetal's gap on the k-mesh. They aren't statistical, and leave out the method's own error."}, "search": ["the learned potential PET-MAD, with D3's dispersion, relaxed 32 placings, and has a work of separation of 0.52 J/m² for this one", "BiOBr ends, before relaxing and in one cell of its face, in Br, Bi at 1.5 Å, O₂ at 2.8 Å", "LiAlGe(100) is made neutral by a partly filled outer plane, and ends, before relaxing and in 4 cells of its face, in Li₂Al₂, Ge₄ at 1.5 Å, Li₄Al₄ at 3.0 Å"], "other_endings": [], "bonding": "shortest distance across 2.70 Å (Al–Br, the film's atom first); contacts within 1.17 times their covalent radii and 0.7 Å of both atoms' shortest: Al–Br 2.6 per nm² at 2.70 Å, Li–Br 2.6 per nm² at 2.73–2.75 Å", "structure": {"cell_A": [[3.926, 7.851, 0.0], [-7.851, 3.926, 0.0], [0.0, 0.0, 61.44]], "symbols": "Br Bi O O Bi Br Br Bi O O Bi Br Br Bi O O Bi Br Br Bi O O Bi Br Br Bi O O Bi Br Br Bi O O Bi Br Br Bi O O Bi Br Br Bi O O Bi Br Br Bi O O Bi Br Br Bi O O Bi Br Br Bi O O Bi Br Br Bi O O Bi Br Br Bi O O Bi Br Br Bi O O Bi Br Br Bi O O Bi Br Li Al Li Al Ge Ge Ge Ge Li Al Li Al Li Al Li Al Ge Ge Ge Ge Li Al Li Al Li Al Li Al Ge Ge Ge Ge Li Al Li Al Li Al Li Al Ge Ge Ge Ge Li Al Li Al Li Al Li Al Ge Ge Ge Ge Li Al Li Al Li Al Li Al Ge Ge Ge Ge Li Al Li Al Li Al Li Al Ge Ge Ge Ge Li Al Li Al Li Al Li Al Ge Ge Ge Ge Li Al Li Al", "substrate_atoms": 90, "positions_from_the_learned_potential_A": [[-1.97, 3.93, 6.91], [-3.93, 5.89, 8.5], [-3.93, 3.93, 9.74], [-1.97, 5.89, 9.74], [-1.97, 3.93, 10.99], [-3.93, 5.89, 12.53], [-1.96, 3.93, 15.08], [-3.93, 5.89, 16.63], [-3.93, 3.93, 17.88], [-1.96, 5.89, 17.88], [-1.96, 3.93, 19.13], [-3.93, 5.89, 20.68], [-1.96, 3.93, 23.23], [-3.93, 5.89, 24.68], [-3.93, 3.92, 25.96], [-1.97, 5.88, 25.98], [-2.0, 3.91, 27.16], [-3.92, 5.88, 29.03], [-1.97, 7.86, 6.91], [-3.93, 9.81, 8.5], [-3.93, 7.85, 9.74], [-1.97, 9.82, 9.74], [-1.97, 7.85, 10.99], [-3.93, 9.81, 12.53], [-1.96, 7.85, 15.08], [-3.93, 9.81, 16.63], [-3.93, 7.85, 17.88], [-1.96, 9.81, 17.88], [-1.96, 7.85, 19.13], [-3.93, 9.81, 20.68], [-1.96, 7.85, 23.23], [-3.94, 9.82, 24.65], [-3.92, 7.85, 25.96], [-1.96, 9.81, 25.94], [-1.96, 7.89, 27.13], [-3.85, 9.79, 28.83], [-5.89, 3.93, 6.91], [-0.01, 1.96, 8.5], [-0.0, 0.0, 9.74], [-5.89, 5.89, 9.74], [-5.89, 3.93, 10.99], [0.0, 1.96, 12.53], [-5.89, 3.93, 15.08], [0.0, 1.96, 16.63], [0.0, 0.0, 17.88], [-5.89, 5.89, 17.88], [-5.89, 3.93, 19.13], [0.0, 1.96, 20.68], [-5.89, 3.93, 23.23], [0.02, 1.98, 24.7], [-0.01, 0.0, 25.97], [-5.88, 5.89, 25.98], [-5.89, 3.89, 27.13], [-0.15, 2.03, 28.9], [1.96, 3.93, 6.91], [-0.01, 5.89, 8.5], [-0.0, 3.93, 9.74], [1.96, 5.89, 9.74], [1.96, 3.93, 10.99], [0.0, 5.89, 12.53], [-5.89, 7.85, 15.08], [0.0, 5.89, 16.63], [0.0, 3.93, 17.88], [1.96, 5.89, 17.88], [-5.89, 7.85, 19.13], [0.0, 5.89, 20.68], [-5.89, 7.85, 23.23], [-0.02, 5.87, 24.69], [0.0, 3.93, 26.0], [1.97, 5.88, 25.97], [-5.85, 7.87, 27.16], [0.16, 5.83, 28.9], [1.96, 7.86, 6.91], [-0.01, 9.81, 8.5], [-0.0, 7.85, 9.74], [-1.97, 1.96, 9.74], [1.96, 7.85, 10.99], [-3.93, 1.96, 12.53], [1.96, 7.85, 15.08], [-3.93, 1.96, 16.63], [0.0, 7.85, 17.88], [-1.96, 1.96, 17.88], [1.96, 7.85, 19.13], [-3.93, 1.96, 20.68], [1.96, 7.85, 23.23], [-3.91, 1.96, 24.65], [0.01, 7.84, 25.97], [-1.97, 1.97, 25.98], [1.96, 7.85, 27.14], [-0.08, 9.83, 28.82], [-4.09, 10.98, 54.51], [-4.81, 8.75, 52.77], [-6.18, 6.85, 54.53], [-6.4, 4.66, 52.87], [1.74, 7.27, 53.02], [0.33, 4.42, 53.03], [-2.24, 9.86, 52.92], [-4.14, 6.04, 52.93], [-4.67, 3.78, 51.28], [-0.05, 8.7, 51.52], [-2.84, 7.79, 51.31], [-1.93, 4.98, 51.51], [-1.06, 1.98, 52.04], [-4.09, 10.86, 51.29], [0.95, 5.88, 51.08], [-6.05, 6.89, 51.28], [-6.91, 4.88, 49.89], [-4.88, 8.78, 49.84], [-2.82, 2.84, 50.01], [-1.01, 6.85, 49.87], [-1.96, 4.86, 48.44], [-0.98, 1.92, 48.44], [0.0, 8.79, 48.44], [0.99, 5.84, 48.44], [-5.88, 6.83, 48.44], [-4.9, 3.88, 48.44], [-3.92, 10.75, 48.44], [-2.94, 7.81, 48.44], [-3.92, 5.84, 46.98], [-1.96, 9.77, 46.98], [0.0, 3.88, 46.98], [1.97, 7.81, 46.98], [0.99, 5.84, 45.51], [-5.88, 6.83, 45.51], [-0.98, 1.92, 45.51], [-3.92, 10.75, 45.51], [-2.94, 7.81, 45.51], [-1.96, 4.86, 45.51], [-4.9, 3.88, 45.51], [0.0, 8.79, 45.51], [-0.98, 6.83, 44.05], [-2.94, 2.9, 44.05], [-4.9, 8.79, 44.05], [-6.87, 4.86, 44.05], [-3.92, 10.75, 42.59], [-2.94, 7.81, 42.59], [-5.88, 6.83, 42.59], [-4.9, 3.88, 42.59], [0.0, 8.79, 42.59], [0.99, 5.84, 42.59], [-1.96, 4.86, 42.59], [-0.98, 1.92, 42.59], [1.97, 7.81, 41.13], [0.0, 3.88, 41.13], [-1.96, 9.77, 41.13], [-3.92, 5.84, 41.13], [-4.9, 3.88, 39.67], [0.0, 8.79, 39.67], [-2.94, 7.81, 39.67], [-1.96, 4.86, 39.67], [-0.98, 1.92, 39.67], [-3.92, 10.75, 39.67], [0.99, 5.84, 39.67], [-5.88, 6.83, 39.67], [-6.87, 4.86, 38.21], [-4.9, 8.79, 38.21], [-2.94, 2.9, 38.21], [-0.98, 6.83, 38.21], [-1.96, 4.86, 36.75], [-0.98, 1.92, 36.75], [0.0, 8.79, 36.75], [0.99, 5.84, 36.75], [-5.88, 6.83, 36.75], [-4.9, 3.88, 36.75], [-3.92, 10.75, 36.75], [-2.94, 7.81, 36.75], [-3.92, 5.85, 35.28], [-1.96, 9.77, 35.27], [0.01, 3.88, 35.37], [1.97, 7.81, 35.36], [0.93, 5.88, 34.0], [-5.97, 6.82, 33.76], [-0.93, 1.88, 34.0], [-4.0, 10.76, 33.74], [-3.04, 7.85, 33.75], [-1.88, 4.87, 33.77], [-4.82, 3.84, 33.75], [0.08, 8.77, 33.75], [-1.09, 6.92, 32.39], [-2.82, 2.91, 32.37], [-5.03, 8.78, 32.36], [-6.76, 4.76, 32.38], [-4.66, 3.94, 30.79], [0.8, 5.83, 31.42], [-3.17, 7.81, 30.78], [-0.8, 1.94, 31.42]], "relaxed_positions_A": [[-1.97, 3.93, 6.91], [-3.93, 5.89, 8.5], [-3.93, 3.93, 9.74], [-1.97, 5.89, 9.74], [-1.97, 3.93, 10.99], [-3.93, 5.89, 12.53], [-1.96, 3.93, 15.08], [-3.93, 5.89, 16.63], [-3.93, 3.93, 17.88], [-1.96, 5.89, 17.88], [-1.96, 3.93, 19.13], [-3.93, 5.89, 20.68], [-1.96, 3.93, 23.23], [-3.93, 5.89, 24.74], [-3.93, 3.93, 25.99], [-1.96, 5.88, 26.0], [-1.98, 3.92, 27.2], [-3.92, 5.88, 29.01], [-1.97, 7.86, 6.91], [-3.93, 9.81, 8.5], [-3.93, 7.85, 9.74], [-1.97, 9.82, 9.74], [-1.97, 7.85, 10.99], [-3.93, 9.81, 12.53], [-1.96, 7.85, 15.08], [-3.93, 9.81, 16.63], [-3.93, 7.85, 17.88], [-1.96, 9.81, 17.88], [-1.96, 7.85, 19.13], [-3.93, 9.81, 20.68], [-1.96, 7.85, 23.23], [-3.94, 9.81, 24.72], [-3.92, 7.85, 25.99], [-1.96, 9.81, 25.98], [-1.96, 7.88, 27.18], [-3.86, 9.8, 28.84], [-5.89, 3.93, 6.91], [-0.01, 1.96, 8.5], [-0.0, 0.0, 9.74], [-5.89, 5.89, 9.74], [-5.89, 3.93, 10.99], [0.0, 1.96, 12.53], [-5.89, 3.93, 15.08], [0.0, 1.96, 16.63], [0.0, 0.0, 17.88], [-5.89, 5.89, 17.88], [-5.89, 3.93, 19.13], [0.0, 1.96, 20.68], [-5.89, 3.93, 23.23], [0.02, 1.97, 24.74], [-0.01, 0.01, 25.99], [-5.89, 5.9, 26.0], [-5.9, 3.89, 27.18], [-0.1, 2.02, 28.89], [1.96, 3.93, 6.91], [-0.01, 5.89, 8.5], [-0.0, 3.93, 9.74], [1.96, 5.89, 9.74], [1.96, 3.93, 10.99], [0.0, 5.89, 12.53], [-5.89, 7.85, 15.08], [0.0, 5.89, 16.63], [0.0, 3.93, 17.88], [1.96, 5.89, 17.88], [-5.89, 7.85, 19.13], [0.0, 5.89, 20.68], [-5.89, 7.85, 23.23], [-0.02, 5.88, 24.74], [0.0, 3.93, 26.01], [1.97, 5.88, 25.99], [-5.87, 7.86, 27.2], [0.1, 5.83, 28.89], [1.96, 7.86, 6.91], [-0.01, 9.81, 8.5], [-0.0, 7.85, 9.74], [-1.97, 1.96, 9.74], [1.96, 7.85, 10.99], [-3.93, 1.96, 12.53], [1.96, 7.85, 15.08], [-3.93, 1.96, 16.63], [0.0, 7.85, 17.88], [-1.96, 1.96, 17.88], [1.96, 7.85, 19.13], [-3.93, 1.96, 20.68], [1.96, 7.85, 23.23], [-3.91, 1.97, 24.72], [0.01, 7.84, 25.99], [-1.97, 1.97, 25.99], [1.96, 7.85, 27.17], [-0.07, 9.83, 28.83], [-4.09, 10.98, 54.56], [-4.81, 8.75, 52.82], [-6.19, 6.85, 54.58], [-6.41, 4.66, 52.92], [1.73, 7.27, 53.08], [0.32, 4.42, 53.08], [-2.25, 9.87, 52.97], [-4.15, 6.04, 52.98], [-4.67, 3.78, 51.33], [-0.06, 8.7, 51.58], [-2.85, 7.79, 51.37], [-1.94, 4.99, 51.57], [-1.06, 1.99, 52.09], [-4.09, 10.87, 51.34], [0.94, 5.88, 51.13], [-6.05, 6.9, 51.33], [-6.91, 4.89, 49.94], [-4.88, 8.78, 49.9], [-2.82, 2.85, 50.06], [-1.01, 6.85, 49.92], [-1.96, 4.86, 48.49], [-0.98, 1.92, 48.49], [0.0, 8.79, 48.49], [0.98, 5.85, 48.49], [-5.89, 6.83, 48.49], [-4.91, 3.88, 48.49], [-3.93, 10.75, 48.49], [-2.94, 7.81, 48.49], [-3.93, 5.85, 47.03], [-1.96, 9.77, 47.03], [0.0, 3.88, 47.03], [1.96, 7.81, 47.03], [0.98, 5.85, 45.57], [-5.89, 6.83, 45.57], [-0.98, 1.92, 45.57], [-3.93, 10.75, 45.57], [-2.94, 7.81, 45.57], [-1.96, 4.86, 45.57], [-4.91, 3.88, 45.57], [0.0, 8.79, 45.57], [-0.98, 6.83, 44.11], [-2.94, 2.9, 44.11], [-4.91, 8.79, 44.11], [-6.87, 4.86, 44.11], [-3.93, 10.75, 42.64], [-2.94, 7.81, 42.64], [-5.89, 6.83, 42.64], [-4.91, 3.88, 42.64], [0.0, 8.79, 42.64], [0.98, 5.85, 42.64], [-1.96, 4.86, 42.64], [-0.98, 1.92, 42.64], [1.96, 7.81, 41.18], [0.0, 3.88, 41.18], [-1.96, 9.77, 41.18], [-3.93, 5.85, 41.18], [-4.91, 3.88, 39.72], [0.0, 8.79, 39.72], [-2.94, 7.81, 39.72], [-1.96, 4.86, 39.72], [-0.98, 1.92, 39.72], [-3.93, 10.75, 39.72], [0.98, 5.85, 39.72], [-5.89, 6.83, 39.72], [-6.87, 4.86, 38.26], [-4.91, 8.79, 38.26], [-2.94, 2.9, 38.26], [-0.98, 6.83, 38.26], [-1.96, 4.86, 36.8], [-0.98, 1.92, 36.8], [0.0, 8.79, 36.8], [0.98, 5.85, 36.8], [-5.89, 6.83, 36.8], [-4.91, 3.88, 36.8], [-3.93, 10.75, 36.8], [-2.94, 7.81, 36.8], [-3.93, 5.85, 35.31], [-1.96, 9.77, 35.3], [0.0, 3.88, 35.4], [1.96, 7.81, 35.4], [0.93, 5.87, 34.06], [-5.98, 6.83, 33.81], [-0.93, 1.89, 34.06], [-4.0, 10.77, 33.8], [-3.02, 7.85, 33.79], [-1.88, 4.86, 33.81], [-4.83, 3.84, 33.79], [0.08, 8.77, 33.8], [-1.08, 6.92, 32.4], [-2.85, 2.91, 32.39], [-5.0, 8.78, 32.38], [-6.77, 4.77, 32.4], [-4.67, 4.01, 30.88], [0.85, 5.86, 31.48], [-3.16, 7.72, 30.88], [-0.84, 1.92, 31.48]], "largest_force_eV_per_A": 0.032}, "notes_on_the_results": {"warnings": ["The slab of BiOBr carries a field. The values are less sure for that.", "The slab of LiAlGe carries a field. The values are less sure for that.", "Alone, the slab of LiAlGe has states deep in its gap, as a face that isn't fully reconstructed does. Its bare levels, the dipole and the work may therefore be far from a real surface's, and so may the line-up where the crystals hardly bond.", "The joined cell has rearranged, moving an atom of Li in LiAlGe by 3.2 Å, and another search could end elsewhere.", "Alone, the slab of LiAlGe has rearranged, moving an atom of Li by 2.4 Å. Its bare levels are that slab's, and the work is measured against it.", "The comparison with measurements had no search of the whole zone, and took every spin–orbit shift from r²SCAN, so it doesn't test how the edges of BiOBr and LiAlGe are found here."], "why_null": "Values of valence_offset_eV, conduction_offset_eV, interface_dipole_eV, alignment, bare_ionisation_energy_eV and bare_electron_affinity_eV that aren't known to be sound are left out."}, "run_times": ["structure search with the learned potential PET-MAD and D3 (186 atoms): 462 s on 16 vCPUs (AMD EPYC).", "r²SCAN+rVV10 potentials and edges of a bulk crystal in our DFT code, 2 runs (3 to 6 atoms): 5 to 6 s each on 16 vCPUs (AMD EPYC).", "HSE06 band edges of a bulk crystal in our DFT code, 2 runs (3 to 6 atoms): 5 to 8 s each on 16 vCPUs (AMD EPYC).", "r²SCAN+rVV10 relaxation of a slab in our DFT code, 3 runs (90 to 186 atoms): 45 to 461 s each on 16 vCPUs (AMD EPYC).", "r²SCAN+rVV10 single point of a slab in our DFT code (186 atoms): 397 s on 60 vCPUs (Intel Xeon).", "r²SCAN+rVV10 single point of a slab in our DFT code, 2 runs (90 to 96 atoms): 105 to 114 s each on 16 vCPUs (AMD EPYC, Intel Xeon).", "HSE06 band edges of BiOBr, at listed points and over the zone, in our DFT code (6 atoms): 13 s on 16 vCPUs (AMD EPYC).", "HSE06 band edges of BiOBr over the zone, without and with spin–orbit coupling, each started from r²SCAN, in our DFT code (6 atoms): 175 s on 16 vCPUs (Intel Xeon).", "HSE06 band edges of LiAlGe, at listed points and over the zone, in our DFT code (3 atoms): 9 s on 16 vCPUs (Intel Xeon).", "HSE06 band edges of LiAlGe over the zone, without and with spin–orbit coupling, each started from r²SCAN, in our DFT code (3 atoms): 64 s on 16 vCPUs (Intel Xeon)."]}